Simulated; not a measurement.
{"material": "Pnma PbBr₂(100) on F-43m CdSe(110)", "family": "junctions of semiconductors and insulators", "design": {"substrate": "CdSe F-43m", "film": "PbBr2", "fit": 1}, "method": "One abrupt interface between two stoichiometric slabs in vacuum, at 0 K, with the film strained to the substrate. Indices are on the axes of each space group's standard setting. Each crystal was relaxed beforehand in r²SCAN+rVV10 in VASP. The learned potential PET-MAD ranked its faces and endings, and with D3 chose the arrangement, and but for magnetic metals and some other magnets set the film's thinning and inner displacements and each slab's far face, which DFT holds as they are. r²SCAN+rVV10 in our DFT code (PAW, 480 eV, dipole correction) relaxed up to 6 Å on each side of the interface, and the same atoms of each slab alone, for up to three pairs of endings. The values are those of the pair with the highest work of separation less the cost of its two cuts, which is the potential's less what the bare slabs gain in DFT. Band edges are those of the unstrained bulk crystals in HSE06, plus any spin–orbit shift, lined up by the atoms' potentials in each slab's middle, and followed to the interface along any field there. The spin–orbit shifts of PbBr₂ are HSE06's own, on that build. They're how far the whole zone's edges move, against the mean potential, when the coupling is turned on. The spin–orbit shifts of CdSe are from r²SCAN in VASP.", "check_against_measurements": {"summary": "The valence offsets were compared with published measurements on 103 pairs, whatever face was measured, and the conduction offsets on 40, many of them derived from measured gaps. They were 0.91 and 0.93 eV off (root mean square). Half of the valence offsets were within 0.38 eV, but 19 missed by over 1 eV, and the worst by 3.9 eV. Sorted afterwards, those with a face that is said to be made neutral by a partly filled plane, or with a warning of a field, did no better than predicting no change, and those with a gap of over 6 eV were about 1.2 eV off. The work and the dipole are unchecked. About a fifth of the library was added after this comparison: most of its magnets, ordered alloys and semimetals, every crystal of over 24 atoms, and those with Pr, Nd or a noble gas.", "properties": {"valence offset": {"bar": "missed, with a mean error in a change of 0.92 eV, against a bar of 0.35 and 1.76 for predicting no change", "least_change_taken_as_resolved": "0.95 eV"}, "conduction offset": {"bar": "missed, with a mean error in a change of 0.70 eV, against a bar of 0.35 and 1.42 for predicting no change", "least_change_taken_as_resolved": "0.95 eV"}}}, "known_limit": "Our DFT code often warns that a k-mesh, which is shifted off Γ, lacks the crystal's symmetry. For 107 bulk crystals with that warning, the HSE06 gaps were within 0.1 eV of VASP's. Its effect on the slabs is untested.", "warnings": ["Nothing tests how far the two crystals would react in time, or whether this interface could be grown. Other faces, endings or oxygen contents can give very different values."], "caution": "Some of these results are doubtful; see the notes after them.", "substrate": {"formula": "CdSe", "space_group": "F-43m", "lattice_lengths_A": [6.111, 6.111, 6.111], "face": "(110)", "cells_in_the_ending": 1, "outer_planes_before_relaxing": "CdSe, CdSe at 2.2 Å", "on_the_relaxed_bare_face": "each element's outermost atom lies at a depth of 0.0 Å for Se and 0.7 Å for Cd", "hse06_gap_eV": 1.39, "r2scan_rvv10_gap_without_spin_orbit_coupling_eV": 1.01, "spin_orbit_coupling_included": true, "bare_ionisation_energy_eV": 6.18, "bare_electron_affinity_eV": 4.79}, "film": {"formula": "PbBr2", "space_group": "Pnma", "lattice_lengths_A": [8.011, 4.732, 9.574], "face": "(100)", "cells_in_the_ending": 1, "outer_planes_before_relaxing": "Br, Br at 1.3 Å, Pb₂ at 2.1 Å (the cut goes through a plane of Br₂, and leaves it partly filled, with Br)", "on_the_relaxed_bare_face": "each element's outermost atom lies at a depth of 0.0 Å for Br and 1.8 Å for Pb", "note": "The lattice lengths are the unstrained crystal's, and the bare levels the strained film's.", "hse06_gap_eV": 3.39, "r2scan_rvv10_gap_without_spin_orbit_coupling_eV": 3.55, "spin_orbit_coupling_included": true, "bare_ionisation_energy_eV": 7.85, "bare_electron_affinity_eV": 4.45}, "fit": "3 cells of PbBr₂(100) on 5 of CdSe(110), with [011] along [1-11], in 132.0 Å² and 200 atoms; the film is strained by +1.9% and −4.7% in the plane and +1.5% along its normal", "values": {"valence_offset_eV": -1.39, "conduction_offset_eV": 0.62, "work_of_separation_J_per_m2": 0.39, "shortest_distance_across_A": 2.74, "interface_dipole_eV": 0.28, "alignment": "straddling (type I), with the lower conduction edge in CdSe and the higher valence edge in CdSe"}, "standard_errors": {}, "definitions": {"valence_offset_eV": "The film's valence edge less the substrate's.", "conduction_offset_eV": "The film's conduction edge less the substrate's.", "work_of_separation_J_per_m2": "The energy to part the interface into two relaxed slabs, with the film still strained.", "shortest_distance_across_A": "The shortest distance between an atom of the substrate and one of the film.", "interface_dipole_eV": "How far joining raises the film's levels against the substrate's, from where a common vacuum level puts them."}, "search": ["the learned potential PET-MAD, with D3's dispersion, relaxed 32 placings of 2 pairs of endings, and has a work of separation of 0.38 J/m² for this one", "CdSe ends, before relaxing and in one cell of its face, in CdSe, CdSe at 2.2 Å", "PbBr₂ ends, before relaxing and in one cell of its face, in Br, Br at 1.3 Å, Pb₂ at 2.1 Å (the cut goes through a plane of Br₂, and leaves it partly filled, with Br)"], "other_endings": ["in the same DFT with PbBr₂ ending in Br, Pb at 1.0 Å, Br₂ at 2.9 Å (the cut goes through a plane of Pb₂, and leaves it partly filled, with Pb), which ranks 0.08 J/m² behind: valence offset −1.33 eV, conduction offset +0.68 eV, dipole +0.03 eV and work of separation 0.29 J/m², with a bare ionisation energy of 7.54 eV for PbBr₂ and Br–Cd nearest across (its joined cell's furthest atom, of Br, moved 1.73 Å; less sure, for a rearranged joined cell and the start of a reaction or of mixing)"], "bonding": "shortest distance across 2.74 Å (Br–Cd, the film's atom first); contacts within 1.17 times their covalent radii and 0.7 Å of both atoms' shortest: Br–Cd 3.8 per nm² at 2.74–2.85 Å, Pb–Se 1.5 per nm² at 2.95–2.96 Å", "structure": {"cell_A": [[-8.642, 6.111, 0.0], [-4.321, -12.222, 0.0], [0.0, 0.0, 57.6]], "symbols": "Cd Se Cd Se Cd Se Cd Se Cd Se Cd Se Cd Se Cd Se Cd Se Cd Se Cd Se Cd Se Cd Se Cd Se Cd Se Cd Se Cd Se Cd Se Cd Se Cd Se Cd Se Cd Se Cd Se Cd Se Cd Se Cd Se Cd Se Cd Se Cd Se Cd Se Cd Se Cd Se Cd Se Cd Se Cd Se Cd Se Cd Se Cd Se Cd Se Cd Se Cd Se Cd Se Cd Se Cd Se Cd Se Cd Se Cd Se Cd Se Cd Se Cd Se Cd Se Cd Se Cd Se Cd Se Cd Se Br Br Pb Pb Br Br Br Br Pb Pb Br Br Br Br Pb Pb Br Br Br Br Pb Pb Br Br Br Br Pb Pb Br Br Br Br Pb Pb Br Br Br Br Pb Pb Br Br Br Br Pb Pb Br Br Br Br Pb Pb Br Br Br Br Pb Pb Br Br Br Br Pb Pb Br Br Br Br Pb Pb Br Br Br Br Pb Pb Br Br Br Br Pb Pb Br Br Br Br Pb Pb Br Br", "substrate_atoms": 110, "positions_from_the_learned_potential_A": [[-8.64, -5.63, 7.64], [-6.48, -4.42, 6.91], [-6.48, -3.04, 9.13], [-8.64, -1.51, 9.3], [-8.64, -6.07, 11.46], [-6.48, -4.54, 11.37], [-6.48, -3.06, 13.56], [-8.64, -1.53, 13.56], [-8.64, -6.11, 15.72], [-6.48, -4.58, 15.72], [-6.48, -3.06, 17.88], [-8.64, -1.53, 17.88], [-8.64, -6.11, 20.04], [-6.48, -4.58, 20.04], [-6.48, -3.06, 22.21], [-8.64, -1.53, 22.21], [-8.6, -6.06, 24.3], [-6.48, -4.49, 24.44], [-6.47, -2.98, 26.68], [-8.66, -1.52, 26.44], [-8.64, -5.88, 28.24], [-6.38, -4.61, 28.79], [-8.64, 0.48, 7.64], [-6.48, 1.69, 6.91], [-6.48, 3.07, 9.13], [-8.64, 4.6, 9.3], [-8.64, 0.04, 11.46], [-6.48, 1.57, 11.37], [-6.48, 3.06, 13.56], [-8.64, 4.58, 13.56], [-8.64, -0.0, 15.72], [-6.48, 1.53, 15.72], [-6.48, 3.06, 17.88], [-8.64, 4.58, 17.88], [-8.64, -0.0, 20.04], [-6.48, 1.53, 20.04], [-6.48, 3.06, 22.21], [-8.64, 4.58, 22.21], [-8.64, 0.05, 24.31], [-6.48, 1.57, 24.42], [-6.48, 3.17, 26.57], [-8.7, 4.56, 26.51], [-8.76, 0.34, 28.25], [-6.52, 1.66, 28.85], [-4.32, -5.63, 7.64], [-2.15, -4.42, 6.91], [-2.16, -3.04, 9.13], [-4.32, -1.51, 9.3], [-4.32, -6.07, 11.46], [-2.16, -4.54, 11.37], [-2.16, -3.06, 13.56], [-4.32, -1.53, 13.56], [-4.32, -6.11, 15.72], [-2.16, -4.58, 15.72], [-2.16, -3.06, 17.88], [-4.32, -1.53, 17.88], [-4.32, -6.11, 20.04], [-2.16, -4.58, 20.04], [-2.16, -3.06, 22.21], [-4.32, -1.53, 22.21], [-4.34, -6.04, 24.3], [-2.17, -4.54, 24.4], [-2.21, -3.11, 26.66], [-4.31, -1.48, 26.51], [-4.14, -5.97, 28.4], [-2.18, -4.38, 28.95], [-4.32, 0.48, 7.64], [-6.48, -10.53, 6.91], [-6.48, -9.15, 9.13], [-8.64, -7.62, 9.3], [-4.32, 0.04, 11.46], [-6.48, -10.65, 11.37], [-6.48, -9.17, 13.56], [-8.64, -7.64, 13.56], [-4.32, -0.0, 15.72], [-2.16, 1.53, 15.72], [-6.48, -9.17, 17.88], [-8.64, -7.64, 17.88], [-4.32, 0.0, 20.04], [-2.16, 1.53, 20.04], [-6.48, -9.17, 22.21], [-8.64, -7.64, 22.21], [-4.32, 0.04, 24.33], [-6.47, -10.67, 24.41], [-6.42, -9.2, 26.64], [-8.58, -7.69, 26.37], [-4.31, 0.28, 28.42], [-6.45, -10.59, 28.88], [-4.32, -11.74, 7.64], [-10.8, -4.42, 6.91], [-10.8, -3.04, 9.13], [-4.32, -7.62, 9.3], [-4.32, -12.18, 11.46], [-10.8, -4.54, 11.37], [-10.8, -3.06, 13.56], [-4.32, -7.64, 13.56], [0.0, 0.0, 15.72], [-10.8, -4.58, 15.72], [-10.8, -3.06, 17.88], [-4.32, -7.64, 17.88], [-8.64, 6.11, 20.04], [-10.8, -4.58, 20.04], [-10.8, -3.06, 22.21], [-4.32, -7.64, 22.21], [-0.01, -0.01, 24.35], [-10.8, -4.61, 24.31], [-10.83, -3.09, 26.47], [-4.31, -7.63, 26.4], [-4.25, -12.0, 28.43], [-10.75, -4.49, 28.63], [-4.17, -3.97, 50.69], [-5.05, -7.5, 49.77], [-6.46, -4.9, 48.93], [-6.67, 0.63, 48.27], [-5.22, -1.91, 47.95], [-3.46, -5.19, 46.78], [-8.61, -0.82, 46.27], [-6.79, -4.06, 45.41], [-5.32, -6.73, 44.65], [-5.32, -1.63, 44.39], [-6.8, 1.04, 43.64], [-4.29, -3.78, 42.65], [-7.79, -2.09, 42.33], [-5.28, -6.92, 41.34], [-6.77, -4.24, 40.58], [-6.77, 0.86, 40.32], [-5.29, -1.82, 39.58], [-3.47, -5.14, 38.58], [-8.61, -0.73, 38.26], [-6.8, -4.05, 37.27], [-5.32, -6.73, 36.52], [-5.32, -1.63, 36.26], [-6.87, 0.98, 35.5], [-4.17, -3.66, 34.4], [-7.81, -2.22, 34.15], [-5.71, -6.47, 32.88], [-6.38, -3.88, 31.64], [-6.72, 0.81, 31.64], [-4.51, -1.27, 30.81], [-8.27, -1.47, 30.35], [-8.49, 4.18, 50.69], [-9.37, 0.64, 49.77], [-2.14, -2.86, 48.93], [-6.67, -9.56, 48.27], [-0.89, 0.12, 47.95], [-7.78, 2.96, 46.78], [-4.29, 1.22, 46.27], [-2.47, -2.02, 45.41], [-9.64, 1.42, 44.65], [-1.0, 0.4, 44.39], [-6.8, -9.14, 43.64], [-8.61, 4.36, 42.65], [-3.47, -0.05, 42.33], [-9.6, 1.23, 41.34], [-2.45, -2.2, 40.58], [-6.77, -9.33, 40.32], [-0.96, 0.21, 39.58], [-7.79, 3.01, 38.58], [-4.29, 1.31, 38.26], [-2.48, -2.01, 37.27], [-9.64, 1.42, 36.52], [-1.0, 0.4, 36.26], [-6.69, -9.09, 35.46], [-8.55, 4.2, 34.62], [-3.22, -0.04, 34.2], [-9.54, 1.11, 32.69], [-2.18, -2.23, 32.59], [-6.43, -9.03, 31.61], [-8.56, 4.76, 30.74], [-8.55, -7.72, 30.28], [-8.49, -6.01, 50.69], [-5.05, 2.68, 49.77], [-10.79, -6.94, 48.93], [-10.99, -1.41, 48.27], [-9.54, -3.95, 47.95], [-7.78, -7.23, 46.78], [-4.29, -8.97, 46.27], [-11.12, -6.1, 45.41], [-5.32, 3.46, 44.65], [-9.64, -3.67, 44.39], [-11.12, -0.99, 43.64], [-8.61, -5.82, 42.65], [-12.11, -4.12, 42.33], [-5.28, 3.27, 41.34], [-11.09, -6.28, 40.58], [-11.09, -1.18, 40.32], [-9.61, -3.86, 39.58], [-7.79, -7.18, 38.58], [-4.29, -8.88, 38.26], [-11.12, -6.08, 37.27], [-5.32, 3.46, 36.52], [-9.64, -3.67, 36.26], [-2.53, -7.06, 35.37], [-8.67, -6.09, 34.88], [-12.08, -4.25, 33.99], [-5.09, 2.85, 33.14], [-10.67, -6.72, 32.73], [-10.43, -1.82, 32.43], [-9.19, -4.45, 31.65], [-3.94, -8.05, 30.27]], "relaxed_positions_A": [[-8.64, -5.63, 7.64], [-6.48, -4.42, 6.91], [-6.48, -3.04, 9.13], [-8.64, -1.51, 9.3], [-8.64, -6.07, 11.46], [-6.48, -4.54, 11.37], [-6.48, -3.06, 13.56], [-8.64, -1.53, 13.56], [-8.64, -6.11, 15.72], [-6.48, -4.58, 15.72], [-6.48, -3.06, 17.88], [-8.64, -1.53, 17.88], [-8.64, -6.11, 20.04], [-6.48, -4.58, 20.04], [-6.48, -3.06, 22.21], [-8.64, -1.53, 22.21], [-8.6, -6.06, 24.3], [-6.48, -4.49, 24.44], [-6.48, -2.98, 26.68], [-8.66, -1.51, 26.44], [-8.62, -5.88, 28.26], [-6.37, -4.6, 28.79], [-8.64, 0.48, 7.64], [-6.48, 1.69, 6.91], [-6.48, 3.07, 9.13], [-8.64, 4.6, 9.3], [-8.64, 0.04, 11.46], [-6.48, 1.57, 11.37], [-6.48, 3.06, 13.56], [-8.64, 4.58, 13.56], [-8.64, 0.0, 15.72], [-6.48, 1.53, 15.72], [-6.48, 3.06, 17.88], [-8.64, 4.58, 17.88], [-8.64, 0.0, 20.04], [-6.48, 1.53, 20.04], [-6.48, 3.06, 22.21], [-8.64, 4.58, 22.21], [-8.64, 0.05, 24.31], [-6.48, 1.58, 24.42], [-6.48, 3.17, 26.58], [-8.71, 4.56, 26.5], [-8.74, 0.35, 28.27], [-6.52, 1.68, 28.87], [-4.32, -5.63, 7.64], [-2.15, -4.42, 6.91], [-2.16, -3.04, 9.13], [-4.32, -1.51, 9.3], [-4.32, -6.07, 11.46], [-2.16, -4.54, 11.37], [-2.16, -3.06, 13.56], [-4.32, -1.53, 13.56], [-4.32, -6.11, 15.72], [-2.16, -4.58, 15.72], [-2.16, -3.06, 17.88], [-4.32, -1.53, 17.88], [-4.32, -6.11, 20.04], [-2.16, -4.58, 20.04], [-2.16, -3.06, 22.21], [-4.32, -1.53, 22.21], [-4.35, -6.04, 24.3], [-2.17, -4.54, 24.41], [-2.22, -3.11, 26.67], [-4.31, -1.48, 26.52], [-4.14, -5.98, 28.41], [-2.18, -4.38, 28.96], [-4.32, 0.48, 7.64], [-6.48, -10.53, 6.91], [-6.48, -9.15, 9.13], [-8.64, -7.62, 9.3], [-4.32, 0.04, 11.46], [-6.48, -10.65, 11.37], [-6.48, -9.17, 13.56], [-8.64, -7.64, 13.56], [-4.32, 0.0, 15.72], [-2.16, 1.53, 15.72], [-6.48, -9.17, 17.88], [-8.64, -7.64, 17.88], [-4.32, 0.0, 20.04], [-2.16, 1.53, 20.04], [-6.48, -9.17, 22.21], [-8.64, -7.64, 22.21], [-4.32, 0.04, 24.33], [-6.47, -10.67, 24.41], [-6.43, -9.2, 26.65], [-8.58, -7.69, 26.38], [-4.32, 0.28, 28.44], [-6.46, -10.59, 28.9], [-4.32, -11.74, 7.64], [-10.8, -4.42, 6.91], [-10.8, -3.04, 9.13], [-4.32, -7.62, 9.3], [-4.32, -12.18, 11.46], [-10.8, -4.54, 11.37], [-10.8, -3.06, 13.56], [-4.32, -7.64, 13.56], [0.0, 0.0, 15.72], [-10.8, -4.58, 15.72], [-10.8, -3.06, 17.88], [-4.32, -7.64, 17.88], [-8.64, 6.11, 20.04], [-10.8, -4.58, 20.04], [-10.8, -3.06, 22.21], [-4.32, -7.64, 22.21], [-0.01, -0.0, 24.35], [-10.8, -4.61, 24.31], [-10.82, -3.08, 26.48], [-4.31, -7.63, 26.4], [-4.27, -12.0, 28.43], [-10.75, -4.5, 28.63], [-4.17, -3.97, 50.66], [-5.05, -7.5, 49.73], [-6.47, -4.89, 48.89], [-6.67, 0.63, 48.24], [-5.22, -1.91, 47.92], [-3.46, -5.19, 46.75], [-8.61, -0.82, 46.24], [-6.8, -4.06, 45.38], [-5.32, -6.72, 44.62], [-5.32, -1.63, 44.35], [-6.8, 1.05, 43.6], [-4.29, -3.78, 42.61], [-7.79, -2.08, 42.3], [-5.28, -6.91, 41.3], [-6.77, -4.23, 40.55], [-6.77, 0.86, 40.29], [-5.29, -1.82, 39.54], [-3.47, -5.14, 38.54], [-8.61, -0.72, 38.23], [-6.8, -4.04, 37.23], [-5.32, -6.72, 36.48], [-5.32, -1.63, 36.22], [-6.86, 0.98, 35.46], [-4.17, -3.67, 34.38], [-7.79, -2.21, 34.11], [-5.7, -6.48, 32.88], [-6.38, -3.88, 31.66], [-6.71, 0.77, 31.67], [-4.51, -1.29, 30.8], [-8.27, -1.48, 30.35], [-8.49, 4.18, 50.66], [-9.37, 0.65, 49.73], [-2.14, -2.86, 48.89], [-6.67, -9.55, 48.24], [-0.9, 0.13, 47.92], [-7.78, 2.96, 46.75], [-4.29, 1.22, 46.24], [-2.47, -2.02, 45.38], [-9.64, 1.43, 44.62], [-1.0, 0.41, 44.35], [-6.8, -9.14, 43.6], [-8.61, 4.37, 42.61], [-3.47, -0.04, 42.3], [-9.6, 1.24, 41.3], [-2.45, -2.2, 40.55], [-6.77, -9.32, 40.29], [-0.97, 0.22, 39.54], [-7.79, 3.01, 38.54], [-4.29, 1.31, 38.23], [-2.48, -2.01, 37.23], [-9.64, 1.43, 36.48], [-1.0, 0.41, 36.22], [-6.68, -9.1, 35.44], [-8.53, 4.19, 34.61], [-3.22, -0.03, 34.16], [-9.54, 1.11, 32.68], [-2.18, -2.25, 32.59], [-6.44, -9.04, 31.65], [-8.56, 4.74, 30.72], [-8.55, -7.72, 30.29], [-8.49, -6.0, 50.66], [-5.05, 2.68, 49.73], [-10.79, -6.93, 48.89], [-10.99, -1.4, 48.24], [-9.54, -3.95, 47.92], [-7.78, -7.22, 46.75], [-4.29, -8.96, 46.24], [-11.12, -6.09, 45.38], [-5.32, 3.46, 44.62], [-9.64, -3.67, 44.35], [-11.12, -0.99, 43.6], [-8.61, -5.82, 42.61], [-12.12, -4.12, 42.3], [-5.28, 3.27, 41.3], [-11.09, -6.27, 40.55], [-11.09, -1.18, 40.29], [-9.61, -3.86, 39.54], [-7.79, -7.17, 38.54], [-4.29, -8.87, 38.23], [-11.12, -6.08, 37.23], [-5.32, 3.46, 36.48], [-9.64, -3.67, 36.22], [-2.53, -7.06, 35.35], [-8.66, -6.08, 34.85], [-12.1, -4.24, 33.95], [-5.07, 2.84, 33.13], [-10.67, -6.73, 32.71], [-10.44, -1.83, 32.42], [-9.19, -4.45, 31.65], [-3.94, -8.08, 30.26]], "largest_force_eV_per_A": 0.025}, "notes_on_the_results": {"warnings": ["PbBr₂'s bare levels, and so the dipole, are those of its partly filled plane, and may be far from a real surface's. So may the line-up, where the crystals hardly bond.", "The joined cell has rearranged, moving an atom of Br in PbBr₂ by 3.2 Å, and another search could end elsewhere.", "Alone, the slab of PbBr₂ has rearranged, moving an atom of Br by 4.1 Å. Its bare levels are that slab's, and the work is measured against it.", "The comparison with measurements had no search of the whole zone, and took every spin–orbit shift from r²SCAN, so it doesn't test how the edges of PbBr₂ are found here."]}, "run_times": ["structure search with the learned potential PET-MAD and D3 (200 atoms): 458 s on 16 vCPUs (AMD EPYC).", "r²SCAN+rVV10 potentials and edges of a bulk crystal in our DFT code, 2 runs (2 to 12 atoms): 5 to 6 s each on 16 vCPUs (AMD EPYC, Intel Xeon).", "HSE06 band edges of a bulk crystal in our DFT code, 2 runs (2 to 12 atoms): 11 s each on 16 vCPUs (AMD EPYC, Intel Xeon).", "r²SCAN+rVV10 relaxation of a slab in our DFT code, 5 runs (90 to 200 atoms): 66 to 1,134 s each on 16 vCPUs (AMD EPYC, Intel Xeon).", "r²SCAN+rVV10 single point of a slab in our DFT code, 5 runs (90 to 200 atoms): 38 to 683 s each on 16 vCPUs (Intel Xeon).", "HSE06 band edges of CdSe, at listed points and over the zone, in our DFT code (2 atoms): 10 s on 16 vCPUs (AMD EPYC).", "HSE06 band edges of PbBr₂, at listed points and over the zone, in our DFT code (12 atoms): 16 s on 16 vCPUs (AMD EPYC).", "HSE06 band edges of PbBr₂ over the zone, without and with spin–orbit coupling, each started from r²SCAN, in our DFT code (12 atoms): 86 s on 16 vCPUs (Intel Xeon)."]}